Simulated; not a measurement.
{"formula": "BaSrSiO4", "space_group": "P2_12_12_1", "property": "infrared spectrum", "method": {"name": "r²SCAN, from the harmonic vibrations at Γ and the Born charges", "program": "dft", "known_error": "In our tests of r²SCAN on 200 measured infrared and Raman lines of 41 crystals, half of the frequencies were within 1.6% and nine in ten within 7%, soft ones worst, but no intensity was compared with a measurement."}, "notes": ["By symmetry, the optical modes are 21A, seen in Raman spectra alone; and 20B1 + 20B2 + 20B3, seen in both Raman and infrared spectra.", "Only a few kinds of bond are examined in naming a mode's motion, so it may also stretch others.", "The lines are at their harmonic, transverse frequencies. Stability away from Γ wasn't calculated. Intensities are areas, averaged over directions and for a mole of the formula as it's written. A relative one has the largest as 100, and is null where symmetry forbids the line. Brackets give the direction of the field that is absorbed. Only the main shares of the kinetic energy are given.", "The remaining notes are on the crystal's structure and ground state.", "The gap in r²SCAN is typically 20 to 30% too narrow, by our tests."], "values": {"infrared_active_lines": 60, "strongest_line_cm-1": 931, "its_intensity_km_per_mol": 753, "total_intensity_km_per_mol": 4354, "highest_polar_longitudinal_frequency_cm-1": 1005, "lines": [{"frequency_cm-1": 68, "symmetry": "A", "relative_intensity": null, "raman_active": true, "kinetic_energy": "Ba 54%, O 33%"}, {"frequency_cm-1": 74, "symmetry": "B1 (∥ c)", "relative_intensity": 0, "raman_active": true, "kinetic_energy": "Ba 70%, O 15%"}, {"frequency_cm-1": 75, "symmetry": "A", "relative_intensity": null, "raman_active": true, "kinetic_energy": "Ba 64%, O 18%"}, {"frequency_cm-1": 84, "symmetry": "B1 (∥ c)", "relative_intensity": 0, "raman_active": true, "kinetic_energy": "Ba 65%, Sr 33%"}, {"frequency_cm-1": 84, "symmetry": "A", "relative_intensity": null, "raman_active": true, "kinetic_energy": "Ba 77%"}, {"frequency_cm-1": 85, "symmetry": "B3 (∥ a)", "relative_intensity": 0, "raman_active": true, "kinetic_energy": "Ba 78%"}, {"frequency_cm-1": 86, "symmetry": "B2 (∥ b)", "relative_intensity": 0, "raman_active": true, "kinetic_energy": "Ba 76%"}, {"frequency_cm-1": 99, "symmetry": "B2 (∥ b)", "relative_intensity": 0, "raman_active": true, "kinetic_energy": "Ba 85%"}, {"frequency_cm-1": 100, "symmetry": "B3 (∥ a)", "relative_intensity": 2, "raman_active": true, "kinetic_energy": "Ba 74%, O 21%"}, {"frequency_cm-1": 107, "symmetry": "A", "relative_intensity": null, "raman_active": true, "kinetic_energy": "Ba 46%, Sr 37%, O 16%"}, {"frequency_cm-1": 111, "symmetry": "B1 (∥ c)", "relative_intensity": 4, "raman_active": true, "kinetic_energy": "Ba 34%, Sr 32%, O 26%"}, {"frequency_cm-1": 117, "symmetry": "B2 (∥ b)", "relative_intensity": 0, "raman_active": true, "kinetic_energy": "Sr 89%"}, {"frequency_cm-1": 119, "symmetry": "A", "relative_intensity": null, "raman_active": true, "kinetic_energy": "Sr 95%"}, {"frequency_cm-1": 121, "symmetry": "B3 (∥ a)", "relative_intensity": 9, "raman_active": true, "kinetic_energy": "Ba 55%, Sr 25%, O 15%"}, {"frequency_cm-1": 122, "symmetry": "B1 (∥ c)", "relative_intensity": 9, "raman_active": true, "kinetic_energy": "Ba 49%, Sr 23%, O 21%"}, {"frequency_cm-1": 124, "symmetry": "B2 (∥ b)", "relative_intensity": 0, "raman_active": true, "kinetic_energy": "Ba 41%, Sr 36%, O 22%"}, {"frequency_cm-1": 125, "symmetry": "A", "relative_intensity": null, "raman_active": true, "kinetic_energy": "O 40%, Sr 35%, Ba 23%"}, {"frequency_cm-1": 130, "symmetry": "B3 (∥ a)", "relative_intensity": 10, "raman_active": true, "kinetic_energy": "O 61%, Ba 22%"}, {"frequency_cm-1": 134, "symmetry": "B2 (∥ b)", "relative_intensity": 0, "raman_active": true, "kinetic_energy": "Sr 59%, O 34%"}, {"frequency_cm-1": 136, "symmetry": "B2 (∥ b)", "relative_intensity": 0, "raman_active": true, "kinetic_energy": "O 47%, Sr 38%"}, {"frequency_cm-1": 136, "symmetry": "A", "relative_intensity": null, "raman_active": true, "kinetic_energy": "Sr 47%, O 30%"}, {"frequency_cm-1": 149, "symmetry": "B1 (∥ c)", "relative_intensity": 0, "raman_active": true, "kinetic_energy": "O 80%", "motion": "turns SiO₄ groups"}, {"frequency_cm-1": 150, "symmetry": "A", "relative_intensity": null, "raman_active": true, "kinetic_energy": "O 57%, Sr 37%"}, {"frequency_cm-1": 150, "symmetry": "B3 (∥ a)", "relative_intensity": 2, "raman_active": true, "kinetic_energy": "Sr 48%, O 44%"}, {"frequency_cm-1": 160, "symmetry": "B3 (∥ a)", "relative_intensity": 4, "raman_active": true, "kinetic_energy": "O 46%, Sr 46%"}, {"frequency_cm-1": 161, "symmetry": "B2 (∥ b)", "relative_intensity": 0, "raman_active": true, "kinetic_energy": "O 79%"}, {"frequency_cm-1": 162, "symmetry": "A", "relative_intensity": null, "raman_active": true, "kinetic_energy": "O 71%"}, {"frequency_cm-1": 164, "symmetry": "B3 (∥ a)", "relative_intensity": 5, "raman_active": true, "kinetic_energy": "O 70%, Sr 27%", "motion": "turns SiO₄ groups"}, {"frequency_cm-1": 173, "symmetry": "B1 (∥ c)", "relative_intensity": 27, "raman_active": true, "kinetic_energy": "Sr 49%, O 41%"}, {"frequency_cm-1": 174, "symmetry": "B1 (∥ c)", "relative_intensity": 3, "raman_active": true, "kinetic_energy": "O 77%", "motion": "turns SiO₄ groups"}, {"frequency_cm-1": 178, "symmetry": "B3 (∥ a)", "relative_intensity": 22, "raman_active": true, "kinetic_energy": "O 47%, Sr 44%"}, {"frequency_cm-1": 181, "symmetry": "B2 (∥ b)", "relative_intensity": 37, "raman_active": true, "kinetic_energy": "O 64%, Sr 18%"}, {"frequency_cm-1": 183, "symmetry": "B1 (∥ c)", "relative_intensity": 1, "raman_active": true, "kinetic_energy": "O 63%, Sr 29%"}, {"frequency_cm-1": 188, "symmetry": "B3 (∥ a)", "relative_intensity": 6, "raman_active": true, "kinetic_energy": "O 57%, Sr 34%"}, {"frequency_cm-1": 189, "symmetry": "B1 (∥ c)", "relative_intensity": 11, "raman_active": true, "kinetic_energy": "Sr 61%, O 24%"}, {"frequency_cm-1": 199, "symmetry": "B2 (∥ b)", "relative_intensity": 30, "raman_active": true, "kinetic_energy": "O 71%"}, {"frequency_cm-1": 201, "symmetry": "A", "relative_intensity": null, "raman_active": true, "kinetic_energy": "O 77%, Si 18%", "motion": "shifts SiO₄ groups"}, {"frequency_cm-1": 206, "symmetry": "A", "relative_intensity": null, "raman_active": true, "kinetic_energy": "O 80%"}, {"frequency_cm-1": 208, "symmetry": "B2 (∥ b)", "relative_intensity": 0, "raman_active": true, "kinetic_energy": "O 87%", "motion": "turns SiO₄ groups"}, {"frequency_cm-1": 209, "symmetry": "B1 (∥ c)", "relative_intensity": 12, "raman_active": true, "kinetic_energy": "O 64%"}, {"frequency_cm-1": 216, "symmetry": "A", "relative_intensity": null, "raman_active": true, "kinetic_energy": "O 79%"}, {"frequency_cm-1": 219, "symmetry": "B1 (∥ c)", "relative_intensity": 0, "raman_active": true, "kinetic_energy": "O 88%", "motion": "turns SiO₄ groups"}, {"frequency_cm-1": 227, "symmetry": "B3 (∥ a)", "relative_intensity": 0, "raman_active": true, "kinetic_energy": "O 57%, Si 26%", "motion": "shifts SiO₄ groups"}, {"frequency_cm-1": 238, "symmetry": "B3 (∥ a)", "relative_intensity": 0, "raman_active": true, "kinetic_energy": "O 70%, Si 26%", "motion": "shifts SiO₄ groups"}, {"frequency_cm-1": 253, "symmetry": "B2 (∥ b)", "relative_intensity": 1, "raman_active": true, "kinetic_energy": "O 62%, Si 34%", "motion": "shifts SiO₄ groups"}, {"frequency_cm-1": 336, "symmetry": "A", "relative_intensity": null, "raman_active": true, "kinetic_energy": "O 99%", "motion": "bends SiO₄ groups"}, {"frequency_cm-1": 343, "symmetry": "B3 (∥ a)", "relative_intensity": 0, "raman_active": true, "kinetic_energy": "O 99%", "motion": "bends SiO₄ groups"}, {"frequency_cm-1": 353, "symmetry": "B2 (∥ b)", "relative_intensity": 0, "raman_active": true, "kinetic_energy": "O 100%", "motion": "bends SiO₄ groups"}, {"frequency_cm-1": 359, "symmetry": "A", "relative_intensity": null, "raman_active": true, "kinetic_energy": "O 100%", "motion": "bends SiO₄ groups"}, {"frequency_cm-1": 364, "symmetry": "B1 (∥ c)", "relative_intensity": 0, "raman_active": true, "kinetic_energy": "O 100%", "motion": "bends SiO₄ groups"}, {"frequency_cm-1": 384, "symmetry": "B3 (∥ a)", "relative_intensity": 0, "raman_active": true, "kinetic_energy": "O 98%", "motion": "bends SiO₄ groups"}, {"frequency_cm-1": 385, "symmetry": "B2 (∥ b)", "relative_intensity": 0, "raman_active": true, "kinetic_energy": "O 99%", "motion": "bends SiO₄ groups"}, {"frequency_cm-1": 394, "symmetry": "B1 (∥ c)", "relative_intensity": 0, "raman_active": true, "kinetic_energy": "O 99%", "motion": "bends SiO₄ groups"}, {"frequency_cm-1": 476, "symmetry": "A", "relative_intensity": null, "raman_active": true, "kinetic_energy": "O 72%, Si 28%", "motion": "bends SiO₄ groups"}, {"frequency_cm-1": 481, "symmetry": "B3 (∥ a)", "relative_intensity": 17, "raman_active": true, "kinetic_energy": "O 71%, Si 29%", "motion": "bends SiO₄ groups"}, {"frequency_cm-1": 486, "symmetry": "B1 (∥ c)", "relative_intensity": 11, "raman_active": true, "kinetic_energy": "O 72%, Si 27%", "motion": "bends SiO₄ groups"}, {"frequency_cm-1": 487, "symmetry": "B2 (∥ b)", "relative_intensity": 12, "raman_active": true, "kinetic_energy": "O 72%, Si 28%", "motion": "bends SiO₄ groups"}, {"frequency_cm-1": 495, "symmetry": "A", "relative_intensity": null, "raman_active": true, "kinetic_energy": "O 73%, Si 26%", "motion": "bends SiO₄ groups"}, {"frequency_cm-1": 498, "symmetry": "B1 (∥ c)", "relative_intensity": 7, "raman_active": true, "kinetic_energy": "O 69%, Si 30%", "motion": "bends SiO₄ groups"}, {"frequency_cm-1": 504, "symmetry": "B3 (∥ a)", "relative_intensity": 0, "raman_active": true, "kinetic_energy": "O 76%, Si 22%", "motion": "bends SiO₄ groups"}, {"frequency_cm-1": 505, "symmetry": "B2 (∥ b)", "relative_intensity": 2, "raman_active": true, "kinetic_energy": "O 75%, Si 25%", "motion": "bends SiO₄ groups"}, {"frequency_cm-1": 516, "symmetry": "B2 (∥ b)", "relative_intensity": 5, "raman_active": true, "kinetic_energy": "O 77%, Si 22%", "motion": "bends SiO₄ groups"}, {"frequency_cm-1": 518, "symmetry": "B1 (∥ c)", "relative_intensity": 2, "raman_active": true, "kinetic_energy": "O 73%, Si 26%", "motion": "bends SiO₄ groups"}, {"frequency_cm-1": 523, "symmetry": "A", "relative_intensity": null, "raman_active": true, "kinetic_energy": "O 73%, Si 25%", "motion": "bends SiO₄ groups"}, {"frequency_cm-1": 533, "symmetry": "B3 (∥ a)", "relative_intensity": 2, "raman_active": true, "kinetic_energy": "O 78%, Si 20%", "motion": "bends SiO₄ groups"}, {"frequency_cm-1": 827, "symmetry": "B2 (∥ b)", "relative_intensity": 3, "raman_active": true, "kinetic_energy": "O 97%", "motion": "stretches Si–O symmetrically"}, {"frequency_cm-1": 831, "symmetry": "B1 (∥ c)", "relative_intensity": 3, "raman_active": true, "kinetic_energy": "O 96%", "motion": "stretches Si–O symmetrically"}, {"frequency_cm-1": 833, "symmetry": "B3 (∥ a)", "relative_intensity": 3, "raman_active": true, "kinetic_energy": "O 96%", "motion": "stretches Si–O symmetrically"}, {"frequency_cm-1": 833, "symmetry": "A", "relative_intensity": null, "raman_active": true, "kinetic_energy": "O 96%", "motion": "stretches Si–O symmetrically"}, {"frequency_cm-1": 867, "symmetry": "A", "relative_intensity": null, "raman_active": true, "kinetic_energy": "O 56%, Si 44%", "motion": "stretches Si–O antisymmetrically"}, {"frequency_cm-1": 875, "symmetry": "B1 (∥ c)", "relative_intensity": 62, "raman_active": true, "kinetic_energy": "O 55%, Si 45%", "motion": "stretches Si–O antisymmetrically"}, {"frequency_cm-1": 882, "symmetry": "B2 (∥ b)", "relative_intensity": 16, "raman_active": true, "kinetic_energy": "O 56%, Si 44%", "motion": "stretches Si–O antisymmetrically"}, {"frequency_cm-1": 885, "symmetry": "B3 (∥ a)", "relative_intensity": 51, "raman_active": true, "kinetic_energy": "O 55%, Si 45%", "motion": "stretches Si–O antisymmetrically"}, {"frequency_cm-1": 885, "symmetry": "A", "relative_intensity": null, "raman_active": true, "kinetic_energy": "O 56%, Si 44%", "motion": "stretches Si–O antisymmetrically"}, {"frequency_cm-1": 887, "symmetry": "B1 (∥ c)", "relative_intensity": 26, "raman_active": true, "kinetic_energy": "O 57%, Si 43%", "motion": "stretches Si–O antisymmetrically"}, {"frequency_cm-1": 890, "symmetry": "B3 (∥ a)", "relative_intensity": 46, "raman_active": true, "kinetic_energy": "O 58%, Si 42%", "motion": "stretches Si–O antisymmetrically"}, {"frequency_cm-1": 931, "symmetry": "B2 (∥ b)", "relative_intensity": 100, "raman_active": true, "kinetic_energy": "O 58%, Si 42%", "motion": "stretches Si–O antisymmetrically"}, {"frequency_cm-1": 936, "symmetry": "A", "relative_intensity": null, "raman_active": true, "kinetic_energy": "O 54%, Si 45%", "motion": "stretches Si–O antisymmetrically"}, {"frequency_cm-1": 942, "symmetry": "B2 (∥ b)", "relative_intensity": 4, "raman_active": true, "kinetic_energy": "O 57%, Si 43%", "motion": "stretches Si–O antisymmetrically"}, {"frequency_cm-1": 947, "symmetry": "B1 (∥ c)", "relative_intensity": 1, "raman_active": true, "kinetic_energy": "O 58%, Si 42%", "motion": "stretches Si–O antisymmetrically"}, {"frequency_cm-1": 950, "symmetry": "B3 (∥ a)", "relative_intensity": 3, "raman_active": true, "kinetic_energy": "O 54%, Si 46%", "motion": "stretches Si–O antisymmetrically"}]}, "structure": {"cell": {"a": 5.754, "b": 7.335, "c": 9.818}, "sites": [["Ba", "4a", 0.0119, 0.0877, 0.4147], ["Sr", "4a", 0.0152, 0.2508, 0.8031], ["Si", "4a", 0.0152, 0.5261, 0.419], ["O", "4a", 0.0072, 0.4335, 0.5717], ["O", "4a", 0.0622, 0.7434, 0.4304], ["O", "4a", 0.228, 0.9759, 0.1593], ["O", "4a", 0.2345, 0.4371, 0.3357]], "relaxed_in": "r²SCAN", "starting_structure": "a guess, made by putting other elements into another crystal's structure, and relaxing or resizing it with learned potentials"}, "ground_state": {"method": "r²SCAN", "program": "dft", "energy_above_hull_meV_per_atom": 0, "magnetic_order": "none"}, "notes_on_the_results": {"notes": ["The Born charges, as means over directions and each element's atoms, are 2.72 for Ba, 2.54 for Sr, 2.85 for Si and −2.03 for O. A line's dipole needn't follow from the mean Born charges, since their principal values run from −2.88 to −1.47 for O."]}, "run_times": {"this_property": ["r²SCAN DFPT Γ-point phonons, permittivity and Born charges with their ground state (28 atoms, 24 k-points, further k-points of its own for the field's response): 99 s on 16 vCPUs (Intel Xeon)."]}}